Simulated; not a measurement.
{"formula": "La5AuGe3", "space_group": "P-62m", "property": "magnetic ground state among collinear orders", "method": {"name": "r²SCAN", "program": "dft", "known_error": "On metals with no moment on V to Ni or in an f shell in our tests, it told rightly whether a magnet has a net moment or is an antiferromagnet in 4 of 7, gave moments to 7 of 18 that have no magnetic order, and made weak magnets' moments several times too large. Its competing phases and elements may have used any of our builds. Put on one zero, their energies agreed within 0.13 meV per atom in nine of ten, but about one magnetic run in fifty ended in another state."}, "notes": ["The moments are spins alone, and a site's is that within a sphere whose radius is about 0.4 of its atom's shortest bond.", "A label such as La3 counts that element's sites, in the structure's order.", "The values with spin–orbit coupling rest on a further run, with no atom moved and the spins started along c. All the others leave it out.", "The polarisation is averaged over about 0.1 eV.", "r²SCAN can give a metal moments that are too large, or that the real one lacks, and can choose the wrong order."], "caution": "Some of these results are doubtful; see the notes after them.", "values": {"magnetic_order": "ferromagnetic", "kind_of_order_is_decided_in_this_method": true, "net_moment_μB_per_formula_unit": 1.71, "magnetisation_T": 0.078, "site_moments_μB": {"La3": 0.25, "La1": 0.12, "La2": 0.08, "Ge1": -0.06}, "spin_polarisation_at_fermi_level_percent": 25, "with_spin_orbit": {"sizes_of_spin_moments_μB": {"La": {"from": 0.07, "to": 0.23}}, "net_spin_moment_μB_per_formula_unit": 1.61}, "without_it_on_the_same_k_points": {"sizes_of_spin_moments_μB": {"La": {"from": 0.08, "to": 0.24}}, "net_spin_moment_μB_per_formula_unit": 1.66}, "list_of_orders": [{"order": "parallel spins", "energy_meV_per_magnetic_atom": 0}, {"order": "spins opposed in none of the La–La pairs at 3.44 Å and 1/3 at 5.37 Å", "energy_meV_per_magnetic_atom": 16.4}, {"order": "spins opposed in half of the La–La pairs at 3.44 Å and none at 5.37 Å", "energy_meV_per_magnetic_atom": 22}, {"order": "spins opposed in half of the La–La pairs at 3.44 Å and 1/3 at 5.37 Å", "energy_meV_per_magnetic_atom": 32}]}, "structure": {"cell": {"a": 9.293, "c": 6.85}, "sites": [["La", "3f", 0.2648, 0, 0], ["La", "3g", 0.7103, 0, 0.5], ["La", "4h", "1/3", "2/3", 0.2314], ["Au", "2e", 0, 0, 0.2804], ["Ge", "3f", 0.6144, 0, 0], ["Ge", "3g", 0.3733, 0, 0.5]], "relaxed_in": "r²SCAN", "starting_structure": "a guess, made by putting other elements into a known structure and scaling its cell"}, "ground_state": {"method": "r²SCAN", "program": "dft", "energy_above_hull_meV_per_atom": 119}, "notes_on_the_results": {"notes": ["By their coarse meshes of k-points, the list's energies can be several meV off.", "The crystal's relaxation began in space group P6_3/mcm with 18 atoms in the primitive cell, and didn't keep that symmetry.", "This is the lowest state found from 13 collinear starts. The list's distances and energies, per magnetic atom, are from rougher runs with fewer k-points, on the structure to which parallel spins first relaxed. With the two compared states relaxed and with the full k-points, the best other state of short period lies 32 meV per magnetic atom higher. Most of the moment lies outside the spheres of the atoms that count as magnetic, so these energies aren't couplings between those atoms' spins. An order that turns over less often, as with two layers up and two down, or unevenly, as with one spin in four, lies closer to parallel spins, at +12.3 meV per magnetic atom with the full k-points, but isn't counted as the best other state. The list leaves out further states, from +35 up. The atoms that count as magnetic here are 2/5 of the La.", "Parallel spins gain 17.6 meV per magnetic atom by a distortion that changes the crystal's symmetry, to which an opposed order led, and the comparison allows for that."]}}